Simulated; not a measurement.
{"series": "Wet etching by HF₂⁻, with no further water molecules: Si(OH)₃ bound to another Si through O", "what_changes": "the group that leaves", "about": "These values are gathered from the members' own records, and the series may have further members that aren't given here. A pair of members is compared in the methods that have both. The methods disagree on it if two put it in opposite orders, each by more than any stated margin, and it's otherwise too close to tell if one is within that margin. Signs are counted likewise. A percentage is null where the mean size is within the margin. Agreement between methods doesn't show that they're right.", "quantities": [{"quantity": "the free-energy barrier at 25 °C, in kJ/mol, as the largest rise from the separate reactants, their complex or an intermediate", "methods_and_checks": ["Each cluster is a free molecule, whose name gives the bond that breaks after a dash, or as atoms 1 and 2 of its SMILES, and one step's rate isn't a film's etch rate. The functionals' values are def2-TZVPD single points by PySCF 2.15.1, in SMD water unless another continuum is named, on B3LYP-D4's structures, which a learned potential proposed, and with B3LYP-D4's vibrations. Any CCSD(T) is Psi4 1.11's DLPNO, with MP2's correction to the basis limit and ωB97M-V's solvation. The separate reactants are the cluster alone, and the etchant with its waters, each at 1 mol/L but for water, which is pure. Every method's barrier is along the path whose top is the lowest found by ωB97M-V, though it may start from a minimum beside that path, and every method's highest free energy is on that same path, which needn't be the lowest by the other methods. These calculations missed their check against measurements. ωB97M-V's barriers are 13 kJ/mol (17%) off on average for molecules in water, and order 49 of 53 clearly different pairs rightly, but its differences are about as far off as the measured ones are large. Against films' etch rates it's 27 kJ/mol (30%) off for Si, Ge and their compounds, and 44 (54%) too low for metals' oxides. It orders only 24 of 35 clear pairs of films rightly, and wrongly makes nitride faster than silica in dilute HF, and Ge slower than Si in H₂O₂.", "The continuum alone hydrates a small ion too weakly, so with few waters the separate reactants lie too high, by tens of kJ/mol where there are none, and the levels above them are too low. The barrier can still be much higher, with so little water to carry a proton or hydrate the group that leaves."], "members": [{"member": "Si(OH)₃–OSiH₃", "note": "Associative.", "ωB97M-V": 35.7, "PBE0-D3(BJ)": 40.8, "r²SCAN-D4": 37.3, "LC-ωPBE-D3(BJ)": 39.3, "CCSD(T)": 35.8, "ωB97M-V in C-PCM": 38.4}, {"member": "Si(OH)₃–OSi(OH)₃", "note": "Associative.", "ωB97M-V": 43.9, "PBE0-D3(BJ)": 47.6, "r²SCAN-D4": 46.0, "LC-ωPBE-D3(BJ)": 45.7, "CCSD(T)": 40.9, "ωB97M-V in C-PCM": 43.7}], "agreement": {"margin": 4.0, "all methods": {"on_each_member's_sign": {"agree": 2, "disagree": 0}, "on_each_pair's_order": {"agree": 1, "disagree": 0}}, "PBE0-D3(BJ) against ωB97M-V": {"on_each_member's_sign": {"agree": 2, "disagree": 0}, "on_each_pair's_order": {"agree": 1, "disagree": 0}, "mean_difference": 4.4, "mean_absolute_difference_as_percent_of_the_mean_size": 11.1, "mean_absolute_difference_in_changes_between_members_as_percent_of_their_mean_size": 17.1}, "r²SCAN-D4 against ωB97M-V": {"on_each_member's_sign": {"agree": 2, "disagree": 0}, "on_each_pair's_order": {"agree": 1, "disagree": 0}, "mean_difference": 1.85, "mean_absolute_difference_as_percent_of_the_mean_size": 4.6, "mean_absolute_difference_in_changes_between_members_as_percent_of_their_mean_size": 6.1}, "LC-ωPBE-D3(BJ) against ωB97M-V": {"on_each_member's_sign": {"agree": 2, "disagree": 0}, "on_each_pair's_order": {"agree": 1, "disagree": 0}, "mean_difference": 2.7, "mean_absolute_difference_as_percent_of_the_mean_size": 6.8, "mean_absolute_difference_in_changes_between_members_as_percent_of_their_mean_size": 22.0}, "CCSD(T) against ωB97M-V": {"on_each_member's_sign": {"agree": 2, "disagree": 0}, "on_each_pair's_order": {"agree": 1, "disagree": 0}, "mean_difference": -1.45, "mean_absolute_difference_as_percent_of_the_mean_size": 3.9, "mean_absolute_difference_in_changes_between_members_as_percent_of_their_mean_size": 37.8}, "ωB97M-V in C-PCM against ωB97M-V": {"on_each_member's_sign": {"agree": 2, "disagree": 0}, "on_each_pair's_order": {"agree": 1, "disagree": 0}, "mean_difference": 1.25, "mean_absolute_difference_as_percent_of_the_mean_size": 3.6, "mean_absolute_difference_in_changes_between_members_as_percent_of_their_mean_size": 35.4}}}, {"quantity": "the path's highest free energy above the separate reactants at 25 °C, in kJ/mol", "methods_and_checks": ["Each cluster is a free molecule, whose name gives the bond that breaks after a dash, or as atoms 1 and 2 of its SMILES, and one step's rate isn't a film's etch rate. The functionals' values are def2-TZVPD single points by PySCF 2.15.1, in SMD water unless another continuum is named, on B3LYP-D4's structures, which a learned potential proposed, and with B3LYP-D4's vibrations. Any CCSD(T) is Psi4 1.11's DLPNO, with MP2's correction to the basis limit and ωB97M-V's solvation. The separate reactants are the cluster alone, and the etchant with its waters, each at 1 mol/L but for water, which is pure. Every method's barrier is along the path whose top is the lowest found by ωB97M-V, though it may start from a minimum beside that path, and every method's highest free energy is on that same path, which needn't be the lowest by the other methods. These calculations missed their check against measurements. ωB97M-V's barriers are 13 kJ/mol (17%) off on average for molecules in water, and order 49 of 53 clearly different pairs rightly, but its differences are about as far off as the measured ones are large. Against films' etch rates it's 27 kJ/mol (30%) off for Si, Ge and their compounds, and 44 (54%) too low for metals' oxides. It orders only 24 of 35 clear pairs of films rightly, and wrongly makes nitride faster than silica in dilute HF, and Ge slower than Si in H₂O₂.", "The continuum alone hydrates a small ion too weakly, so with few waters the separate reactants lie too high, by tens of kJ/mol where there are none, and the levels above them are too low. The barrier can still be much higher, with so little water to carry a proton or hydrate the group that leaves."], "members": [{"member": "Si(OH)₃–OSiH₃", "ωB97M-V": 28.0, "PBE0-D3(BJ)": 31.7, "r²SCAN-D4": 22.1, "LC-ωPBE-D3(BJ)": 37.2, "CCSD(T)": 28.8, "ωB97M-V in C-PCM": 31.1}, {"member": "Si(OH)₃–OSi(OH)₃", "ωB97M-V": 23.3, "PBE0-D3(BJ)": 27.9, "r²SCAN-D4": 16.1, "LC-ωPBE-D3(BJ)": 34.2, "CCSD(T)": 22.8, "ωB97M-V in C-PCM": 25.2}], "agreement": {"margin": 4.0, "all methods": {"on_each_member's_sign": {"agree": 2, "disagree": 0}, "on_each_pair's_order": {"agree": 0, "disagree": 0, "too_close_to_tell": 1}}, "PBE0-D3(BJ) against ωB97M-V": {"on_each_member's_sign": {"agree": 2, "disagree": 0}, "on_each_pair's_order": {"agree": 0, "disagree": 0, "too_close_to_tell": 1}, "mean_difference": 4.15, "mean_absolute_difference_as_percent_of_the_mean_size": 16.2, "mean_absolute_difference_in_changes_between_members_as_percent_of_their_mean_size": 19.1}, "r²SCAN-D4 against ωB97M-V": {"on_each_member's_sign": {"agree": 2, "disagree": 0}, "on_each_pair's_order": {"agree": 1, "disagree": 0}, "mean_difference": -6.55, "mean_absolute_difference_as_percent_of_the_mean_size": 25.5, "mean_absolute_difference_in_changes_between_members_as_percent_of_their_mean_size": 27.7}, "LC-ωPBE-D3(BJ) against ωB97M-V": {"on_each_member's_sign": {"agree": 2, "disagree": 0}, "on_each_pair's_order": {"agree": 0, "disagree": 0, "too_close_to_tell": 1}, "mean_difference": 10.1, "mean_absolute_difference_as_percent_of_the_mean_size": 39.2, "mean_absolute_difference_in_changes_between_members_as_percent_of_their_mean_size": 36.2}, "CCSD(T) against ωB97M-V": {"on_each_member's_sign": {"agree": 2, "disagree": 0}, "on_each_pair's_order": {"agree": 1, "disagree": 0}, "mean_difference": 0.15, "mean_absolute_difference_as_percent_of_the_mean_size": 2.5, "mean_absolute_difference_in_changes_between_members_as_percent_of_their_mean_size": 27.7}, "ωB97M-V in C-PCM against ωB97M-V": {"on_each_member's_sign": {"agree": 2, "disagree": 0}, "on_each_pair's_order": {"agree": 1, "disagree": 0}, "mean_difference": 2.5, "mean_absolute_difference_as_percent_of_the_mean_size": 9.7, "mean_absolute_difference_in_changes_between_members_as_percent_of_their_mean_size": 25.5}}}]}